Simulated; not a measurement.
{"formula": "LiBa3PtO6", "space_group": "R-3c", "property": "Bader charges", "method": {"name": "r²SCAN, with Bader's analysis of the density", "program": "our DFT code", "known_error": "In our tests on over 100 crystals, our DFT code's and VASP's mean charges of an element differed by 0.01 e in the median, and by about 0.3 e at most, in perchlorates, where our DFT code's match a calculation with all the electrons."}, "notes": ["A Bader charge is not an oxidation state: in a salt it's usually smaller, and in an alloy it also counts how the atoms share the space.", "Our own script averages the atoms' charges, and gives any maximum of the density on a bond between two like atoms of a non-metal or metalloid to those atoms.", "Electrons between the atoms, as in an electride, count as an atom's unless the density has a maximum there.", "The values leave out spin–orbit coupling.", "The remaining notes are on the crystal's structure and ground state.", "Without a U, r²SCAN can turn an insulating oxide or halide with moments into a metal.", "The magnetic orders were compared without spin–orbit coupling, which is strong on Pt, and can change which is lowest.", "r²SCAN can give a metal moments that are too large, or that the real one lacks, and can choose the wrong order."], "caution": "The crystal's structure or ground state is in some doubt; see the notes after the results.", "structure": {"cell": {"a": 10.141, "c": 11.496}, "sites": [["Li", "6a", 0, 0, 0.25], ["Ba", "18e", 0.3576, 0, 0.25], ["Pt", "6b", 0, 0, 0], ["O", "36f", 0.0163, 0.1648, 0.3941]], "relaxed_in": "r²SCAN", "starting_structure": "a guess, made by putting other elements into another crystal's structure, and relaxing or resizing it with learned potentials"}, "values": {"mean_charges_e": {"Li": 0.91, "Ba": 1.55, "Pt": 1.67, "O": -1.2}, "mean_basin_volumes_Å3": {"Li": 3.6, "Ba": 22.9, "Pt": 11.6, "O": 14.4}}, "ground_state": {"method": "r²SCAN", "program": "our DFT code", "energy_above_hull_meV_per_atom": 0, "magnetic_order": "ferromagnetic"}, "notes_on_the_results": {"notes": ["The remaining notes are on the crystal's structure and ground state.", "The Pt ions lie on a symmetry axis and, by a rough count from the net moment, may have their d level partly filled. Uniform strains that split it led to no clearly lower state, but no run started from a Jahn–Teller distortion that alternates from ion to ion. So r²SCAN could have missed a gap that needs such a distortion, or an order of the orbitals or charges.", "The ground state's Fermi level lies about 0.3 eV below a gap of about 2.8 eV, with 2 holes between them for every 22 atoms.", "Spin–orbit coupling takes the ground state's largest spin moment from 0.32 to 0.18 μB."]}, "run_times": {"this_property": ["Our DFT code, r²SCAN single point with Bader charges (22 atoms, 500 k-points, spin-polarised): 76 s on 16 vCPUs (Intel Xeon)."]}}